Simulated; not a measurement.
{"reaction": "SiH(N(CH3)2)3 + CH3 → SiH(N(CH2)(CH3))(N(CH3)2)2 + CH4", "what": "Abstraction in the gas: CH3 takes H from C.", "about": "One reaction of two uncharged molecules in the gas. The first is a precursor for atomic layer or chemical vapour deposition, a fragment of one or the product of its earlier exchanges, and the other a co-reactant, etchant, by-product or radical that it may meet. Such reactions run where doses overlap, and are only analogues of those on a surface. The reaction was listed by rule, so the same pair may react faster in another way, and its molecules may never have been made. Each is taken as a monomer, though some, such as BH3 and many of Al's, dimerise. Formulas show which atoms are joined, and no multiple bonds.", "method": {"program": "PySCF 2.15.1, in Gaussian basis sets with density fitting. Elements beyond Kr have scalar-relativistic core potentials, and lighter ones no relativity.", "search": "The learned potential OrbMol-v2 searched each molecule's shapes, conformers and spins. It sought the path from random guesses with the bonds half made, and by drawing the free molecules together, and followed each saddle down on both sides. Isomers of one complex are taken to interconvert freely.", "structures": "The lowest few forms of each molecule and the lowest path's saddles were relaxed in ωB97X-D3(BJ), in def2-TZVP with def2-SVP on C and H. So were that path's intermediates, and the reactants' complex and the deepest one where the potential binds them by over 34 kJ/mol, in one whole spin. That functional also gave the harmonic vibrations (by finite differences), the dipoles, the Mayer bond orders and the Hirshfeld charges, whose free atoms are spherical, spin-restricted Hartree–Fock ones.", "energies": "Single points on those structures in def2-TZVPD, with no counterpoise correction. ωB97M-V is the main method, and each molecule has the spin that is lowest in it. Open shells are unrestricted, and so is a singlet saddle, pair's complex or molecule with a partly filled d shell, where ωB97X-D3(BJ) finds that lower. Those states were tested for stability only in that functional, from which the others start. The d⁰ molecules of Cr, Ru and Os were tested too, unless a doubt says otherwise, but are taken as open shells only where all four functionals prefer that by 8 kJ/mol or more, since exact exchange favours it. Other singlet molecules are restricted and untested. r²SCAN has no exact exchange, and usually puts barriers too low. Spin–orbit coupling is left out, but for the levels of free O, OH and halogen atoms, which are from separate first-order PBE0 runs in our DFT code.", "thermal_terms": "Ideal gases at 1 bar, of rigid rotors with unscaled harmonic vibrations, each in one conformer. The entropy of modes under about 100 cm⁻¹ is damped by Grimme's formula. All the methods share these terms.", "rates": "Transition-state theory from the free reactants over each saddle, with Eckart's tunnelling. That is in series with their meeting, as hard spheres 5 Å across, and with the products' parting, by detailed balance with such a meeting (or for a single product, with its falling apart at kT/h). They're forward rates, in the limit of high pressure, with any complex in a steady state. An error of 10 kJ/mol changes one eightfold at 300 °C. The shared entropies' error can be tenfold too, and isn't in the spread."}, "known_errors": ["Against measurements on small molecules, ωB97M-V missed three of our five marks. Its reaction enthalpies are off by 7 kJ/mol on average (8%) in 27 cases with no transition metal, which passed, and by 20 (24%) in 14 with one, which missed. Its 16 rates of abstraction are off threefold on average, which passed. Its 12 other rates are off twentyfold, and their changes between like cases by 106%, which missed. The worst are its only two of transition metals: Ti(NMe2)4 with NH3 is ten million times too slow, for no known reason, and Fe(CO)4 with H2, which changes spin, 20,000 times too fast. Its 20 activation energies are off by 7 kJ/mol (42%), which missed. In that order CCSD(T), which lacks that Ti case, is off by 6%, 16%, elevenfold, eightfold and 21%. Four more cases have no calculated rate. Nearly all the rates are of silanes and germanes, and none is of Mo, W, Ru, Rh or Ir, nor of an exchange between centres, a silylation, an addition to an oxo or a transfer of O.", "In 47 random cases with a rate, most of them small, a separate search from other random starts gave one over ten times higher in 1 (2%), by 300,000 times, and over ten times lower in 2.", "DFT refines only the potential's lowest saddle for a stage, unless that fails. "], "molecules": {"SiH(N(CH3)2)3": {"spin": "singlet", "reacting_bonds": ["C–H 1.10 Å, order 0.95"], "charges_e": ["C -0.06"], "dipole_D": 1.03, "symmetry_number": 3}, "CH3": {"spin": "doublet", "dipole_D": 0.0, "symmetry_number": 6}, "SiH(N(CH2)(CH3))(N(CH3)2)2": {"spin": "doublet", "dipole_D": 0.51, "symmetry_number": 1}, "CH4": {"spin": "singlet", "reacting_bonds": ["C–H 1.10 Å, order 1.00"], "dipole_D": 0.0, "symmetry_number": 12}}, "reaction_enthalpy_at_298_K_kJ_mol": {"ωB97M-V": -60.2, "PW6B95-D3(BJ)": -65.8, "PBE0-D3(BJ)": -60.2, "r²SCAN-D4": -58.0, "range": "7.8 kJ/mol, 13% of their mean size", "signs": "agree"}, "of_which_zero_point_kJ_mol": 4.3, "reaction_entropy_at_298_K_J_mol_K": 3.8, "ωB97M-V_reaction_free_energy_at_1_bar_kJ_mol": {"100 °C": -61.7, "200 °C": -62.1, "300 °C": -62.4, "400 °C": -62.8}, "paths": [{"whole_spin": "doublet", "tries": 200, "path": "The lowest found. A lower one may exist.", "stages": [{"saddle_between": "the reactants' complex and the products' complex, by descents on the potential, whose saddle is like this one", "imaginary_mode_cm-1": "1506i", "enthalpy_over_the_free_reactants_at_298_K_kJ_mol": {"ωB97M-V": 32.8, "PW6B95-D3(BJ)": 17.7, "PBE0-D3(BJ)": 16.0, "r²SCAN-D4": 15.1, "range": "17.7 kJ/mol, 87% of their mean size", "signs": "agree"}, "of_which_zero_point_kJ_mol": -0.4, "entropy_at_298_K_J_mol_K": -137.9, "parting": ["C–H 1.28 Å, order 0.60"], "forming": ["C–H 1.46 Å, order 0.45"], "charge_on_the_first_reactants_atoms_e": 0.06, "spin_on_them": 0.46, "structure_Å": "C 0.00 0.00 0.00; H -0.23 -1.08 -0.05; H 0.27 0.23 1.05; H -0.92 0.56 -0.24; N 1.07 0.35 -0.92; C 2.32 -0.30 -0.60; H 3.11 0.02 -1.30; H 2.66 -0.07 0.43; H 2.23 -1.40 -0.68; Si 0.95 1.71 -1.96; H 1.19 3.05 -1.37; N 2.21 1.53 -3.13; C 2.92 2.68 -3.67; H 3.99 2.44 -3.82; H 2.51 3.00 -4.65; H 2.85 3.53 -2.97; C 2.24 0.38 -3.98; H 1.54 0.61 -5.02; H 3.25 0.15 -4.36; H 1.78 -0.50 -3.50; N -0.67 1.75 -2.52; C -1.37 0.58 -3.00; H -1.48 0.58 -4.10; H -2.38 0.51 -2.56; H -0.82 -0.33 -2.72; C -1.32 3.00 -2.90; H -0.75 3.86 -2.50; H -2.34 3.05 -2.49; H -1.39 3.12 -4.00; C 0.67 0.99 -6.13; H 0.09 1.82 -5.72; H 0.08 0.09 -6.35; H 1.35 1.28 -6.95"}]}], "rates": {"°C": [100, 200, 300, 400], "log10_rate_constant_cm3_per_molecule_and_s": {"ωB97M-V": [-17.6, -16.7, -16.1, -15.6], "PW6B95-D3(BJ)": [-15.5, -15.1, -14.8, -14.5], "PBE0-D3(BJ)": [-15.3, -14.9, -14.6, -14.3], "r²SCAN-D4": [-15.2, -14.8, -14.5, -14.3], "range": [2.4, 1.9, 1.6, 1.3]}, "ωB97M-V_log10_chance_per_collision": [-8.3, -7.6, -7.0, -6.5], "ωB97M-V_limited_at_300_°C_by": "a saddle", "ωB97M-V_tunnelling_factor_at_the_highest_saddle": [5.0, 2.6, 1.9, 1.6]}, "run_times": ["search over shapes, conformers and spins, with the learned potential OrbMol-v2, 2 runs (28 to 29 atoms): 83 to 112 s each on 16 vCPUs (AMD EPYC).", "ωB97X-D3(BJ) relaxations and vibrations, and single points in four functionals, in PySCF, 2 runs (28 to 29 atoms): 1,733 to 2,959 s each on 16 vCPUs (AMD EPYC).", "search over shapes, conformers and spins, with the learned potential OrbMol-v2, 2 runs (4 to 5 atoms): 9 to 13 s each on 4 vCPUs (AMD EPYC, Intel Xeon).", "ωB97X-D3(BJ) relaxations and vibrations, and single points in four functionals, in PySCF, 2 runs (4 to 5 atoms): 15 to 17 s each on 4 vCPUs (AMD EPYC).", "search for a reaction's path, with the learned potential OrbMol-v2, 2 runs (33 atoms): 984 to 1,154 s each on 16 vCPUs (AMD EPYC, Intel Xeon).", "ωB97X-D3(BJ) saddle search and vibrations, and single points in four functionals, in PySCF (33 atoms): 2,990 s on 16 vCPUs (AMD EPYC)."]}